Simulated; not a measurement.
{"formula": "La7Pt16", "space_group": "I-42m", "property": "Bader charges", "method": {"name": "r²SCAN, with Bader's analysis of the density", "program": "our DFT code", "known_error": "In our tests on over 100 crystals, our DFT code's and VASP's mean charges of an element differed by 0.01 e in the median, and by about 0.3 e at most, in perchlorates, where our DFT code's match a calculation with all the electrons."}, "notes": ["Sites are numbered by element in the order of the structure's list, and are given only where an element's atoms differ by 0.05 e or more.", "A Bader charge is not an oxidation state: in a salt it's usually smaller, and in an alloy it also counts how the atoms share the space.", "Our own script averages the atoms' charges, and gives any maximum of the density on a bond between two like atoms of a non-metal or metalloid to those atoms.", "Electrons between the atoms, as in an electride, count as an atom's unless the density has a maximum there.", "The values leave out spin–orbit coupling."], "values": {"mean_charges_e": {"La": 1.62, "Pt": -0.71}, "charges_of_unlike_sites_e": {"Pt1": -0.63, "Pt2": -0.73, "Pt3": -0.74}, "mean_basin_volumes_Å3": {"La": 20.2, "Pt": 20.8}}, "structure": {"cell": {"a": 7.813, "c": 15.566}, "sites": [["La", "2a", 0, 0, 0], ["La", "4d", 0, 0.5, 0.25], ["La", "8i", 0.2077, 0.2077, 0.3936], ["Pt", "8i", 0.1207, 0.1207, 0.1862], ["Pt", "8i", 0.133, 0.133, 0.6944], ["Pt", "16j", 0.1193, 0.3699, 0.0649]], "relaxed_in": "r²SCAN", "starting_structure": "a guess, made by putting other elements into another crystal's structure, and relaxing or resizing it with learned potentials"}, "ground_state": {"method": "r²SCAN", "program": "our DFT code", "energy_above_hull_meV_per_atom": 0, "magnetic_order": "none"}, "run_times": {"this_property": ["Our DFT code, r²SCAN single point with Bader charges (23 atoms, 200 k-points): 69 s on 16 vCPUs (Intel Xeon)."]}}